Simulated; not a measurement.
{"title": "GaCl₃(g) → GaCl₂* + Cl*, at an adatom and the nearest rest atom (bare In and bare In) on InN(0001)-2×2 with In adatoms", "sort": "dissociative adsorption", "series": [{"series": "dissociative adsorption, as the crystal changes (reaction: GaCl₃(g) → GaCl₂* + Cl*; face: (0001)-2×2 with metal adatoms; cover of the other sites: none; site: an adatom and the nearest rest atom)", "what_changes": "the crystal", "here": "InN, at an adatom and the nearest rest atom (bare In and bare In)"}, {"series": "dissociative adsorption, as the reaction changes (crystal: InN; face: (0001)-2×2 with metal adatoms; cover of the other sites: none; at an adatom and the nearest rest atom (bare In and bare In))", "what_changes": "the reaction", "here": "GaCl₃(g) → GaCl₂* + Cl*"}, {"series": "dissociative adsorption, as the face changes (reaction: GaCl₃(g) → GaCl₂* + Cl*; crystal: InN; cover of the other sites: none)", "what_changes": "the face", "here": "(0001)-2×2 with metal adatoms, at an adatom and the nearest rest atom (bare In and bare In)"}], "method": "The structures were to be converged with r²SCAN+rVV10 on a slab, in the DFT code, after any search for them with a learned potential.", "no_result": "The search hadn't ended after 540 DFT calculations. Nor did the potential find a product that holds together.", "run_times": ["relaxations with the learned potential PET-MAD and D3(BJ) (120 atoms): 31 s on 8 vCPUs (AMD EPYC).", "search for the step's paths with the learned potential PET-MAD and D3(BJ) (124 atoms): 6,476 s on 16 vCPUs (AMD EPYC).", "r²SCAN+rVV10 relaxation, with the learned potential PET-MAD choosing the steps, 4 runs (120 to 124 atoms): 133 to 1,938 s each on 16 vCPUs (AMD EPYC, Intel Xeon).", "r²SCAN+rVV10 single point, with a search for lower electronic states, 4 runs (120 to 124 atoms): 280 to 2,428 s each on 16 vCPUs (AMD EPYC, AMD EPYC 9755, Intel Xeon).", "r²SCAN+rVV10 relaxation of a molecule in the DFT code, with the learned potential PET-MAD choosing the steps (4 atoms): 28 s on 8 vCPUs (AMD EPYC).", "r²SCAN+rVV10 single point of a molecule in the DFT code, with a search for lower electronic states (4 atoms): 22 s on 8 vCPUs (AMD EPYC).", "r²SCAN+rVV10 search for saddles and their ends in the DFT code, with the learned potential PET-MAD choosing the steps (124 atoms): 17,730 s on 16 vCPUs (AMD EPYC).", "search for the lowest product with the learned potential PET-MAD and D3(BJ) (124 atoms): 284 s on 16 vCPUs (Intel Xeon)."]}